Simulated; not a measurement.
{"material": "R-3m CaCN₂(11-20) on P-4m2 AlGaAs₂(112) [zincblende (110)]", "family": "junctions of semiconductors and insulators", "design": {"substrate": "AlGaAs2", "film": "CaCN2", "fit": 1}, "method": "One abrupt interface between two stoichiometric slabs in vacuum, at 0 K, with the film strained to the substrate. Indices are on the axes of each space group's standard setting. Each crystal was relaxed beforehand in r²SCAN+rVV10 in VASP. The learned potential PET-MAD ranked its faces and endings, and with D3 chose the arrangement, and but for magnetic metals and some other magnets set the film's thinning and inner displacements and each slab's far face, which DFT holds as they are. r²SCAN+rVV10 in our DFT code (PAW, 480 eV, dipole correction) relaxed up to 6 Å on each side of the interface, and the same atoms of each slab alone, for up to three pairs of endings. The values are those of the pair with the highest work of separation less the cost of its two cuts, which is the potential's less what the bare slabs gain in DFT. Band edges are those of the unstrained bulk crystals in HSE06, plus any spin–orbit shift from r²SCAN in VASP, lined up by the atoms' potentials in each slab's middle, and followed to the interface along any field there.", "check_against_measurements": {"summary": "The valence offsets were compared with published measurements on 103 pairs, whatever face was measured, and the conduction offsets on 40, many of them derived from measured gaps. They were 0.91 and 0.93 eV off (root mean square). Half of the valence offsets were within 0.38 eV, but 19 missed by over 1 eV, and the worst by 3.9 eV. Sorted afterwards, those with a face that is said to be made neutral by a partly filled plane, or with a warning of a field, did no better than predicting no change, and those with a gap of over 6 eV were about 1.2 eV off. The work and the dipole are unchecked. About a fifth of the library was added after this comparison: most of its magnets, ordered alloys and semimetals, every crystal of over 24 atoms, and those with Pr, Nd or a noble gas.", "properties": {"valence offset": {"bar": "missed, with a mean error in a change of 0.92 eV, against a bar of 0.35 and 1.76 for predicting no change", "least_change_taken_as_resolved": "0.95 eV"}, "conduction offset": {"bar": "missed, with a mean error in a change of 0.70 eV, against a bar of 0.35 and 1.42 for predicting no change", "least_change_taken_as_resolved": "0.95 eV"}}}, "known_limit": "Our DFT code often warns that a k-mesh, which is shifted off Γ, lacks the crystal's symmetry. For 107 bulk crystals with that warning, the HSE06 gaps were within 0.1 eV of VASP's. Its effect on the slabs is untested.", "warnings": ["AlGaAs₂ is a small ordered cell, which stands for a crystal whose mixed atoms are usually disordered. Its gap and band edges may differ from a random one's by a few tenths of an eV.", "Nothing tests how far the two crystals would react in time, or whether this interface could be grown. Other faces, endings or oxygen contents can give very different values."], "substrate": {"formula": "AlGaAs2", "space_group": "P-4m2", "lattice_lengths_A": [3.996, 3.996, 5.672], "face": "(112)", "cells_in_the_ending": 1, "outer_planes_before_relaxing": "AlGaAs₂, AlGaAs₂ at 2.0 Å", "on_the_relaxed_bare_face": "each element's outermost atom lies at a depth of 0.0 Å for As, 0.7 Å for Ga and 0.7 Å for Al", "hse06_gap_eV": 1.75, "r2scan_rvv10_gap_without_spin_orbit_coupling_eV": 1.46, "spin_orbit_coupling_included": true, "bare_ionisation_energy_eV": 5.46, "bare_electron_affinity_eV": 3.71}, "film": {"formula": "CaCN2", "space_group": "R-3m", "lattice_lengths_A": [3.667, 3.667, 14.834], "face": "(11-20)", "cells_in_the_ending": 1, "outer_planes_before_relaxing": "CaCN₂, CaCN₂ at 1.8 Å", "on_the_relaxed_bare_face": "each element's outermost atom lies at a depth of 0.0 Å for N, 0.0 Å for C and 0.1 Å for Ca", "note": "The lattice lengths are the unstrained crystal's, and the bare levels the strained film's.", "hse06_gap_eV": 4.85, "r2scan_rvv10_gap_without_spin_orbit_coupling_eV": 3.92, "spin_orbit_coupling_included": false, "bare_ionisation_energy_eV": 5.18, "bare_electron_affinity_eV": 0.33}, "fit": "3 cells of CaCN₂(11-20) on 2 of AlGaAs₂(112), with [1-102] along [20-1], in 90.5 Å² and 208 atoms; the film is strained by +0.1% and −4.0% in the plane and +2.3% along its normal", "values": {"valence_offset_eV": -1.74, "conduction_offset_eV": 1.37, "work_of_separation_J_per_m2": 1.04, "shortest_distance_across_A": 1.95, "interface_dipole_eV": -2.02, "alignment": "straddling (type I), with the lower conduction edge in AlGaAs₂ and the higher valence edge in AlGaAs₂"}, "standard_errors": {}, "definitions": {"valence_offset_eV": "The film's valence edge less the substrate's.", "conduction_offset_eV": "The film's conduction edge less the substrate's.", "work_of_separation_J_per_m2": "The energy to part the interface into two relaxed slabs, with the film still strained.", "shortest_distance_across_A": "The shortest distance between an atom of the substrate and one of the film.", "interface_dipole_eV": "How far joining raises the film's levels against the substrate's, from where a common vacuum level puts them."}, "search": ["the learned potential PET-MAD, with D3's dispersion, relaxed 32 placings, and has a work of separation of 1.09 J/m² for this one", "AlGaAs₂ ends, before relaxing and in one cell of its face, in AlGaAs₂, AlGaAs₂ at 2.0 Å", "CaCN₂ ends, before relaxing and in one cell of its face, in CaCN₂, CaCN₂ at 1.8 Å", "AlGaAs₂'s indices are on its ordered cell's axes, and its (112) is the (110) face of its parent zincblende"], "other_endings": [], "bonding": "shortest distance across 1.95 Å (N–Al, the film's atom first); contacts within 1.17 times their covalent radii and 0.7 Å of both atoms' shortest: N–Al 2.2 per nm² at 1.95–1.96 Å, N–Ga 1.1 per nm² at 2.06 Å, Ca–As 4.4 per nm² at 2.82–3.17 Å, Ca–Ga 1.1 per nm² at 3.48 Å", "structure": {"cell_A": [[5.651, 8.007, 0.0], [-5.651, 8.007, 0.0], [0.0, 0.0, 53.76]], "symbols": "As Ga Al As As Ga Al As As Ga Al As As Ga Al As As Ga Al As As Ga Al As As Ga Al As As Ga Al As As Ga Al As As Ga Al As As Ga Al As As Ga Al As As Ga Al As As Ga Al As As Ga Al As As Ga Al As As Ga Al As As Ga Al As As Ga Al As As Ga Al As As Ga Al As As Ga Al As Ca C N N Ca C N N Ca C N N Ca C N N Ca C N N Ca C N N Ca C N N Ca C N N Ca C N N Ca C N N Ca C N N Ca C N N Ca C N N Ca C N N Ca C N N Ca C N N Ca C N N Ca C N N Ca C N N Ca C N N Ca C N N Ca C N N Ca C N N Ca C N N Ca C N N Ca C N N Ca C N N Ca C N N Ca C N N Ca C N N", "substrate_atoms": 88, "positions_from_the_learned_potential_A": [[-1.61, 9.97, 7.14], [-0.42, 3.95, 7.82], [-0.42, 7.97, 7.81], [4.07, 5.96, 7.15], [1.42, 7.96, 9.38], [-2.81, 9.96, 9.3], [2.84, 5.96, 9.27], [1.42, 3.96, 9.4], [-1.45, 13.96, 11.35], [-0.02, 7.95, 11.39], [-0.01, 3.96, 11.39], [-1.43, 9.97, 11.36], [1.41, 3.95, 13.37], [2.83, 5.95, 13.37], [-2.83, 9.96, 13.37], [1.41, 7.96, 13.38], [-1.41, 9.96, 15.37], [0.0, 3.96, 15.38], [0.0, 7.96, 15.38], [-1.41, 13.97, 15.38], [1.41, 7.97, 17.37], [-2.83, 9.97, 17.38], [2.83, 5.97, 17.38], [1.41, 3.97, 17.38], [-1.41, 13.98, 19.38], [0.0, 7.98, 19.38], [0.0, 3.97, 19.38], [-1.41, 9.98, 19.38], [1.41, 3.98, 21.38], [2.83, 5.98, 21.38], [-2.83, 9.99, 21.38], [1.41, 7.99, 21.38], [-1.41, 9.98, 23.36], [0.02, 3.99, 23.42], [-0.02, 7.97, 23.36], [4.22, 5.98, 23.4], [1.44, 8.0, 25.29], [-2.81, 9.97, 25.38], [2.82, 5.97, 25.43], [1.43, 3.96, 25.43], [4.07, 5.99, 27.52], [5.26, 7.97, 26.85], [0.01, 3.94, 27.44], [-1.63, 9.89, 27.45], [4.04, 9.97, 7.14], [-0.42, 11.96, 7.82], [5.23, 7.97, 7.81], [-1.58, 5.96, 7.15], [-4.23, 7.96, 9.38], [2.84, 9.96, 9.3], [-2.81, 5.96, 9.27], [1.42, 11.97, 9.4], [-1.45, 5.95, 11.35], [-0.02, 15.96, 11.39], [-0.01, 11.97, 11.39], [4.22, 9.97, 11.36], [1.41, 11.96, 13.37], [-2.83, 5.95, 13.37], [2.83, 9.96, 13.37], [-4.24, 7.96, 13.38], [4.24, 9.96, 15.37], [0.0, 11.97, 15.38], [0.0, 15.97, 15.38], [-1.41, 5.96, 15.38], [-4.24, 7.97, 17.37], [2.83, 9.97, 17.38], [-2.83, 5.97, 17.38], [1.41, 11.98, 17.38], [-1.41, 5.97, 19.38], [0.0, 15.98, 19.38], [0.0, 11.98, 19.38], [4.24, 9.98, 19.38], [1.41, 11.99, 21.38], [-2.83, 5.98, 21.38], [2.83, 9.99, 21.38], [-4.24, 7.99, 21.38], [-1.39, 1.98, 23.33], [0.01, 12.0, 23.43], [-0.01, 15.96, 23.35], [-1.43, 5.97, 23.38], [-4.19, 7.92, 25.31], [2.8, 10.02, 25.29], [-2.75, 5.92, 25.46], [1.38, 12.0, 25.48], [-1.31, 5.99, 27.4], [0.0, 8.09, 27.24], [-0.19, 11.87, 27.42], [4.13, 10.04, 27.28], [0.4, 10.24, 46.45], [-2.42, 3.53, 46.62], [2.67, 10.44, 46.61], [3.78, 7.29, 46.6], [3.21, 8.87, 44.84], [0.38, 12.89, 44.71], [-0.03, 11.74, 44.7], [0.8, 14.04, 44.73], [0.38, 10.21, 42.85], [-2.45, 3.53, 42.9], [2.81, 10.38, 42.89], [3.6, 7.36, 42.9], [3.2, 8.87, 41.0], [0.38, 12.87, 41.0], [0.02, 11.7, 41.0], [0.72, 14.04, 41.0], [0.37, 10.2, 39.12], [-2.45, 3.53, 39.12], [2.85, 10.37, 39.12], [3.55, 7.37, 39.12], [3.2, 8.87, 37.25], [0.38, 12.87, 37.25], [0.02, 11.7, 37.24], [0.72, 14.04, 37.25], [0.37, 10.2, 35.37], [-2.45, 3.53, 35.37], [2.85, 10.37, 35.37], [3.55, 7.37, 35.37], [3.17, 8.89, 33.5], [0.4, 12.86, 33.43], [0.02, 11.69, 33.34], [0.78, 14.02, 33.51], [0.38, 10.17, 31.49], [-2.44, 3.51, 31.5], [2.75, 10.38, 31.45], [3.64, 7.38, 31.6], [-2.32, 6.44, 30.05], [0.61, 12.94, 29.73], [0.19, 11.83, 29.32], [1.01, 13.99, 30.13], [0.4, 4.9, 46.45], [3.23, 6.2, 46.62], [2.67, 5.11, 46.61], [-1.87, 9.96, 46.6], [-2.44, 11.54, 44.84], [0.38, 7.55, 44.71], [-0.03, 6.41, 44.7], [0.8, 8.7, 44.73], [0.38, 4.87, 42.85], [3.2, 6.2, 42.9], [2.81, 5.04, 42.89], [-2.06, 10.03, 42.9], [-2.45, 11.54, 41.0], [0.38, 7.53, 41.0], [0.02, 6.37, 41.0], [0.72, 8.7, 41.0], [0.37, 4.87, 39.12], [3.2, 6.2, 39.12], [2.85, 5.03, 39.12], [-2.1, 10.04, 39.12], [-2.45, 11.54, 37.25], [0.38, 7.53, 37.25], [0.02, 6.37, 37.24], [0.72, 8.7, 37.25], [0.37, 4.87, 35.37], [3.2, 6.2, 35.37], [2.85, 5.03, 35.37], [-2.1, 10.04, 35.37], [-2.41, 11.56, 33.49], [0.36, 7.55, 33.49], [-0.01, 6.39, 33.57], [0.74, 8.72, 33.4], [0.42, 4.94, 31.69], [3.23, 6.23, 31.59], [2.82, 5.07, 31.56], [-2.01, 10.16, 31.42], [3.35, 8.79, 29.72], [0.54, 7.62, 29.75], [-0.05, 6.98, 30.58], [1.11, 8.32, 28.9], [-5.25, 7.57, 46.45], [-2.42, 8.87, 46.62], [-2.98, 7.78, 46.61], [-1.87, 4.62, 46.6], [-2.44, 6.2, 44.84], [0.38, 2.22, 44.71], [-0.03, 1.07, 44.7], [0.8, 3.36, 44.73], [-5.27, 7.54, 42.85], [-2.45, 8.87, 42.9], [-2.84, 7.71, 42.89], [-2.06, 4.69, 42.9], [-2.45, 6.2, 41.0], [0.38, 2.2, 41.0], [0.02, 1.03, 41.0], [0.72, 3.37, 41.0], [-5.28, 7.54, 39.12], [-2.45, 8.87, 39.12], [-2.8, 7.7, 39.12], [-2.1, 4.7, 39.12], [-2.45, 6.2, 37.25], [0.38, 2.2, 37.25], [0.02, 1.03, 37.24], [0.72, 3.37, 37.25], [-5.28, 7.54, 35.37], [-2.45, 8.87, 35.37], [-2.8, 7.7, 35.37], [-2.1, 4.7, 35.37], [-2.44, 6.2, 33.55], [0.37, 2.23, 33.52], [-0.08, 1.1, 33.59], [0.83, 3.37, 33.45], [-5.25, 7.65, 31.75], [-2.44, 9.03, 31.63], [-2.87, 7.9, 31.83], [-1.97, 4.64, 31.58], [-2.4, 11.72, 29.66], [0.44, 2.51, 29.69], [0.07, 1.5, 30.21], [0.83, 3.59, 29.16]], "relaxed_positions_A": [[-1.61, 9.97, 7.14], [-0.42, 3.95, 7.82], [-0.42, 7.97, 7.81], [4.07, 5.96, 7.15], [1.42, 7.96, 9.38], [-2.81, 9.96, 9.3], [2.84, 5.96, 9.27], [1.42, 3.96, 9.4], [-1.45, 13.96, 11.35], [-0.02, 7.95, 11.39], [-0.01, 3.96, 11.39], [-1.43, 9.97, 11.36], [1.41, 3.95, 13.37], [2.83, 5.95, 13.37], [-2.83, 9.96, 13.37], [1.41, 7.96, 13.38], [-1.41, 9.96, 15.37], [0.0, 3.96, 15.38], [0.0, 7.96, 15.38], [-1.41, 13.97, 15.38], [1.41, 7.97, 17.37], [-2.83, 9.97, 17.38], [2.83, 5.97, 17.38], [1.41, 3.97, 17.38], [-1.41, 13.98, 19.38], [0.0, 7.98, 19.38], [0.0, 3.97, 19.38], [-1.41, 9.98, 19.38], [1.41, 3.98, 21.38], [2.83, 5.98, 21.38], [-2.83, 9.99, 21.38], [1.41, 7.99, 21.38], [-1.4, 9.99, 23.37], [0.03, 4.0, 23.41], [-0.01, 7.97, 23.37], [4.22, 5.98, 23.4], [1.46, 8.01, 25.32], [-2.81, 9.99, 25.36], [2.84, 5.98, 25.44], [1.44, 3.98, 25.43], [4.09, 6.01, 27.56], [5.31, 7.99, 26.88], [0.02, 3.94, 27.44], [-1.63, 9.89, 27.45], [4.04, 9.97, 7.14], [-0.42, 11.96, 7.82], [5.23, 7.97, 7.81], [-1.58, 5.96, 7.15], [-4.23, 7.96, 9.38], [2.84, 9.96, 9.3], [-2.81, 5.96, 9.27], [1.42, 11.97, 9.4], [-1.45, 5.95, 11.35], [-0.02, 15.96, 11.39], [-0.01, 11.97, 11.39], [4.22, 9.97, 11.36], [1.41, 11.96, 13.37], [-2.83, 5.95, 13.37], [2.83, 9.96, 13.37], [-4.24, 7.96, 13.38], [4.24, 9.96, 15.37], [0.0, 11.97, 15.38], [0.0, 15.97, 15.38], [-1.41, 5.96, 15.38], [-4.24, 7.97, 17.37], [2.83, 9.97, 17.38], [-2.83, 5.97, 17.38], [1.41, 11.98, 17.38], [-1.41, 5.97, 19.38], [0.0, 15.98, 19.38], [0.0, 11.98, 19.38], [4.24, 9.98, 19.38], [1.41, 11.99, 21.38], [-2.83, 5.98, 21.38], [2.83, 9.99, 21.38], [-4.24, 7.99, 21.38], [-1.38, 1.99, 23.34], [0.01, 12.0, 23.41], [-0.01, 15.97, 23.36], [-1.43, 5.97, 23.39], [-4.18, 7.94, 25.33], [2.81, 10.03, 25.28], [-2.74, 5.93, 25.46], [1.38, 12.0, 25.49], [-1.29, 6.0, 27.41], [0.0, 8.11, 27.25], [-0.19, 11.88, 27.41], [4.14, 10.06, 27.29], [0.39, 10.22, 46.37], [-2.43, 3.51, 46.54], [2.66, 10.43, 46.53], [3.77, 7.28, 46.52], [3.2, 8.85, 44.75], [0.37, 12.87, 44.62], [-0.04, 11.73, 44.62], [0.79, 14.02, 44.64], [0.37, 10.19, 42.76], [-2.46, 3.51, 42.81], [2.8, 10.36, 42.81], [3.59, 7.34, 42.81], [3.19, 8.85, 40.92], [0.37, 12.85, 40.91], [0.02, 11.69, 40.91], [0.72, 14.02, 40.92], [0.37, 10.19, 39.04], [-2.46, 3.51, 39.04], [2.84, 10.35, 39.04], [3.54, 7.35, 39.04], [3.19, 8.85, 37.16], [0.37, 12.85, 37.16], [0.02, 11.69, 37.16], [0.72, 14.02, 37.17], [0.37, 10.19, 35.29], [-2.46, 3.51, 35.29], [2.84, 10.35, 35.28], [3.54, 7.35, 35.29], [3.15, 8.89, 33.41], [0.4, 12.83, 33.38], [0.03, 11.66, 33.28], [0.77, 14.0, 33.48], [0.37, 10.13, 31.34], [-2.46, 3.49, 31.49], [2.74, 10.36, 31.43], [3.63, 7.37, 31.59], [-2.38, 6.43, 29.99], [0.6, 12.9, 29.77], [0.19, 11.8, 29.33], [0.97, 13.97, 30.16], [0.39, 4.89, 46.37], [3.22, 6.18, 46.54], [2.66, 5.09, 46.53], [-1.88, 9.94, 46.52], [-2.45, 11.52, 44.75], [0.37, 7.54, 44.62], [-0.04, 6.39, 44.62], [0.79, 8.68, 44.64], [0.37, 4.85, 42.76], [3.2, 6.18, 42.81], [2.8, 5.02, 42.81], [-2.06, 10.01, 42.81], [-2.46, 11.52, 40.92], [0.37, 7.52, 40.91], [0.02, 6.35, 40.91], [0.72, 8.69, 40.92], [0.37, 4.85, 39.04], [3.19, 6.18, 39.04], [2.84, 5.01, 39.04], [-2.11, 10.02, 39.04], [-2.46, 11.52, 37.16], [0.37, 7.52, 37.16], [0.02, 6.35, 37.16], [0.72, 8.69, 37.17], [0.37, 4.85, 35.29], [3.19, 6.18, 35.29], [2.84, 5.01, 35.28], [-2.11, 10.02, 35.29], [-2.41, 11.54, 33.4], [0.36, 7.53, 33.44], [-0.01, 6.37, 33.53], [0.72, 8.7, 33.35], [0.39, 4.88, 31.57], [3.22, 6.22, 31.57], [2.8, 5.07, 31.54], [-2.04, 10.16, 31.38], [3.35, 8.76, 29.66], [0.49, 7.63, 29.8], [-0.12, 6.95, 30.59], [1.07, 8.38, 29.0], [-5.26, 7.56, 46.37], [-2.43, 8.85, 46.54], [-2.99, 7.76, 46.53], [-1.88, 4.61, 46.52], [-2.45, 6.18, 44.75], [0.37, 2.2, 44.62], [-0.04, 1.05, 44.62], [0.79, 3.35, 44.64], [-5.28, 7.52, 42.76], [-2.46, 8.85, 42.81], [-2.85, 7.69, 42.81], [-2.06, 4.67, 42.81], [-2.46, 6.18, 40.92], [0.37, 2.18, 40.91], [0.02, 1.01, 40.91], [0.72, 3.35, 40.92], [-5.29, 7.52, 39.04], [-2.46, 8.85, 39.04], [-2.81, 7.68, 39.04], [-2.11, 4.68, 39.04], [-2.46, 6.18, 37.16], [0.37, 2.18, 37.16], [0.02, 1.01, 37.16], [0.72, 3.35, 37.17], [-5.29, 7.52, 35.29], [-2.46, 8.85, 35.29], [-2.81, 7.68, 35.28], [-2.11, 4.68, 35.29], [-2.44, 6.18, 33.46], [0.36, 2.22, 33.48], [-0.1, 1.09, 33.56], [0.82, 3.36, 33.4], [-5.27, 7.64, 31.7], [-2.47, 9.03, 31.6], [-2.9, 7.91, 31.82], [-2.01, 4.63, 31.56], [-2.43, 11.74, 29.59], [0.43, 2.51, 29.71], [0.07, 1.49, 30.22], [0.8, 3.6, 29.2]], "largest_force_eV_per_A": 0.077}, "run_times": ["structure search with the learned potential PET-MAD and D3 (208 atoms): 967 s on 16 vCPUs (AMD EPYC).", "r²SCAN+rVV10 potentials and edges of a bulk crystal in our DFT code, 2 runs (4 atoms): 5 to 7 s each on 16 vCPUs (AMD EPYC, Intel Xeon).", "HSE06 band edges of a bulk crystal in our DFT code, 2 runs (4 atoms): 8 to 9 s each on 16 vCPUs (AMD EPYC, Intel Xeon).", "r²SCAN+rVV10 relaxation of a slab in our DFT code, 3 runs (88 to 208 atoms): 65 to 503 s each on 16 vCPUs (AMD EPYC, Intel Xeon).", "r²SCAN+rVV10 single point of a slab in our DFT code, 3 runs (88 to 208 atoms): 27 to 120 s each on 16 vCPUs (AMD EPYC)."]}